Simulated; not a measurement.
{"subject": "Segregation of Sb to the Σ19 (116)[1-10] symmetric tilt boundary of Mo (bcc)", "series": ["Guests at the Σ19 (116)[1-10] symmetric tilt boundary of Mo (bcc), in which the guest changes", "Sb at the grain boundaries of Mo (bcc), in which the boundary changes", "Sb at the Σ19 (116)[1-10] symmetric tilt boundary of bcc metals, in which the host changes"], "method": "Plane-wave PAW r²SCAN, at a cutoff of 450 eV, with no spin–orbit coupling, zero-point energy or entropy. The periodic cell has 108 sites and one guest for every 0.61 nm² of the boundary, 8.2 Å from its images. Its size is fixed, and its second boundary, whose atoms are held, is 14.1 Å away. The learned potential PET-MAD proposed forms at the boundary from 30 starts. r²SCAN relaxed 6 of those forms, mostly the likeliest to be lowest. The perfect crystal, in a cell of 128 sites, was searched likewise. The starts had the guest both on sites and in holes, and an atom that it replaces goes to the perfect crystal. A guest beside a vacancy wasn't tried, and a large one may lie lower there. Relaxations ran to 0.015 eV/Å, looser than the program's default, on 6 k-points with a Gaussian smearing of 0.25 eV. Each energy is a single point on 32 k-points, at a smearing of 0.15 eV, with a search for lower electronic states, extrapolated to no smearing. In those the program solves a few k-points and interpolates to the rest, which isn't its default, and the search's trials take a coarser mesh. The other cells' meshes are about as dense. The other methods are such single points on r²SCAN's lowest structures, scaled to their own volume of Mo: PBEsol (300 eV, lengths × 0.9932) and RPBE (300 eV, lengths × 1.008). Neighbours are an element's atoms up to 1.25 times as far as its nearest. A segregation energy is a form's energy less that of the guest's lowest form in the perfect crystal, so a negative one means that the boundary binds it. Whether the guest would dissolve or precipitate isn't tested.", "known_errors": "In our tests on 14 cases in metals, twice the area moved the lowest segregation energy by 0.04 eV on average (6% of the mean size, and at most 0.20 eV), and the change in the work of separation by 0.05 eV on average (5% of the mean size, and at most 0.39 eV). Harder searches on other potentials found a form over 0.05 eV lower, in the bulk or at the boundary, in none of 40 random cases, and on the faces in 1 of 40.", "lab_check": "This sort missed its lab check, of segregation energies in metals. Differences between guests' enthalpies in one metal were off by 0.43 eV, or 139% of their measured size. The median of three of our higher-energy boundaries stood for a polycrystal. Ours is the lowest site's energy at 0 K, while a measurement is made hot, and averages over many sites.", "clean_boundary": {"method": "r²SCAN", "crystal": "bcc", "sigma": 19, "disorientation_deg": 26.53, "energy_J_m2": 2.155, "excess_volume_A": 0.3, "work_of_separation_J_m2": 4.65, "roomiest_hole_radius_A": 2.23, "roomiest_hole_radius_in_the_bulk_A": 1.76, "repeat_in_coincidence_cells": 1, "found_by": "A search of 2,052 trials on interatomic potentials, ranked by the learned PET-MAD, varied the grains' slide, the boundary's number of atoms and its repeat, at the crystal's composition. r²SCAN relaxed the lowest candidates, and this is the lowest of those that ended soundly, or the simplest that ties with it. Another form lies within 3% of its energy."}, "in_the_perfect_crystal": [{"form": "in place of Mo", "r²SCAN": {"site_without_the_guest": {"neighbours": "14 Mo at a mean 2.91 Å", "Voronoi_volume_A3": 15.6}, "guest_to_neighbours_A": {"Mo": [2.79, 2.79, 2.79, 2.79, 2.8, 2.8, 2.8, 2.8, 3.15, 3.15, 3.15, 3.15, 3.15, 3.15]}, "guest_Voronoi_volume_A3": 16.5, "largest_move_of_the_host_A": 0.07, "guest_Bader_charge_e": -0.5}}], "at_the_boundary": [{"form": "in place of Mo, 1.6 Å from the plane", "such_places_per_nm2": 3.27, "r²SCAN": {"site_without_the_guest": {"neighbours": "11 Mo at a mean 2.92 Å", "Voronoi_volume_A3": 18.3}, "guest_to_neighbours_A": {"Mo": [2.71, 2.81, 2.86, 2.95, 2.96, 3.02, 3.02, 3.06, 3.24, 3.24, 3.33, 3.33]}, "guest_Voronoi_volume_A3": 20.0, "largest_move_of_the_host_A": 0.19, "guest_Bader_charge_e": -0.45, "segregation_energy_eV": -1.21}}, {"form": "in place of Mo, 1.0 Å from the plane (the roomiest site)", "such_places_per_nm2": 3.27, "r²SCAN": {"site_without_the_guest": {"neighbours": "11 Mo at a mean 2.99 Å", "Voronoi_volume_A3": 19.6}, "guest_off_that_site_A": 0.35, "guest_to_neighbours_A": {"Mo": [2.7, 2.83, 2.85, 3.03, 3.03, 3.03, 3.03, 3.24, 3.24, 3.26]}, "guest_Voronoi_volume_A3": 20.6, "largest_move_of_the_host_A": 0.09, "guest_Bader_charge_e": -0.4, "segregation_energy_eV": -1.17}}, {"form": "in place of Mo, 0.5 Å from the plane", "such_places_per_nm2": 3.27, "r²SCAN": {"site_without_the_guest": {"neighbours": "14 Mo at a mean 2.96 Å", "Voronoi_volume_A3": 16.9}, "guest_to_neighbours_A": {"Mo": [2.81, 2.83, 2.84, 2.84, 2.89, 2.89, 3.0, 3.04, 3.04, 3.06, 3.19, 3.19, 3.32, 3.38]}, "guest_Voronoi_volume_A3": 18.1, "largest_move_of_the_host_A": 0.12, "guest_Bader_charge_e": -0.54, "segregation_energy_eV": -0.76}}, {"form": "in place of Mo, 0.5 Å from the plane (the tightest site)", "such_places_per_nm2": 3.27, "r²SCAN": {"site_without_the_guest": {"neighbours": "11 Mo at a mean 2.75 Å", "Voronoi_volume_A3": 14.7}, "guest_to_neighbours_A": {"Mo": [2.67, 2.67, 2.69, 2.7, 2.7, 2.7, 2.73, 2.78, 2.87, 3.19, 3.2]}, "guest_Voronoi_volume_A3": 16.0, "largest_move_of_the_host_A": 0.23, "guest_Bader_charge_e": -0.61, "segregation_energy_eV": -0.7}}, {"form": "interstitial, 0.5 Å from the plane", "such_places_per_nm2": 6.54, "r²SCAN": {"nearest_site_of_the_clean_cell_A": 1.36, "guest_to_neighbours_A": {"Mo": [2.6, 2.65, 2.66, 2.67, 2.73, 2.79, 2.8, 3.16, 3.19]}, "guest_Voronoi_volume_A3": 17.3, "largest_move_of_the_host_A": 1.44, "guest_Bader_charge_e": -0.54, "segregation_energy_eV": -0.67}}, {"form": "interstitial, 1.0 Å from the plane", "such_places_per_nm2": 6.54, "r²SCAN": {"nearest_site_of_the_clean_cell_A": 1.43, "guest_to_neighbours_A": {"Mo": [2.6, 2.65, 2.65, 2.68, 2.72, 2.76, 2.84, 3.1]}, "guest_Voronoi_volume_A3": 17.4, "largest_move_of_the_host_A": 1.52, "guest_Bader_charge_e": -0.53, "segregation_energy_eV": -0.44}}], "lowest_form": {"segregation_energy_eV": {"r²SCAN": -1.21, "PBEsol": -1.19, "RPBE": -1.17}, "agreement": "The methods agree on the sign. In r²SCAN, PBEsol and RPBE the boundary binds the guest. They span 0.04 eV, or 3% of the largest."}, "cohesion": {"method": "The cell is parted at the weakest cut that was found for the clean boundary (others may be as weak) by 13 Å of vacuum, with a dipole correction, and relaxed. The change in the work of separation is the guest's energy on the faces less that in its lowest form at the boundary (Rice and Wang's measure), so a positive one strengthens it and a negative one embrittles it. This is ideal brittle parting, with no plasticity, and it matters only as far as the guest gathers there. r²SCAN relaxed 4 of the potential's forms on the faces. Some places that would also draw an added Mo atom out of the perfect crystal aren't counted for an added guest.", "lab_check": "This sort passed its lab check, of the sign of a guest's effect on cohesion in metals. Most of those measurements are loose, and the size of the change is unchecked.", "with_the_guest_in_its_lowest_form_on_or_just_under_either_face": {"form": "in place of Mo, 0.4 Å beyond the outermost plane of a face", "r²SCAN": {"site_without_the_guest": {"neighbours": "5 Mo at a mean 2.65 Å"}, "guest_off_that_site_A": 0.44, "guest_to_neighbours_A": {"Mo": [2.86, 2.87, 2.88, 2.88, 3.1, 3.1, 3.33]}, "largest_move_of_the_host_A": 0.09, "guest_Bader_charge_e": -0.54, "change_in_work_function_eV": 0.14, "segregation_energy_eV": -3.43}, "change_in_work_of_separation_eV_per_guest": {"r²SCAN": -2.22, "PBEsol": -2.09, "RPBE": -2.08}, "at_this_coverage": {"r²SCAN": {"J_m2": -0.58, "percent_of_the_clean_work": -12.5}}, "agreement": "The methods agree on the sign. In r²SCAN, PBEsol and RPBE it lowers the work of separation of the boundary. They span 0.14 eV, or 6% of the largest."}, "with_the_guest_left_where_that_cut_finds_it": {"form": "in place of Mo, 0.5 Å beneath the outermost plane of a face, though open to the vacuum", "r²SCAN": {"site_without_the_guest": {"neighbours": "8 Mo at a mean 2.81 Å"}, "guest_off_that_site_A": 0.44, "guest_to_neighbours_A": {"Mo": [2.87, 2.91, 2.95, 2.95, 2.96, 3.18, 3.18, 3.35, 3.35, 3.46]}, "largest_move_of_the_host_A": 0.41, "guest_Bader_charge_e": -0.56, "change_in_work_function_eV": 0.24, "segregation_energy_eV": -2.63}, "change_in_work_of_separation_eV_per_guest": {"r²SCAN": -1.41, "PBEsol": -1.31, "RPBE": -1.28}, "at_this_coverage": {"r²SCAN": {"J_m2": -0.37, "percent_of_the_clean_work": -7.9}}, "agreement": "The methods agree on the sign. In r²SCAN, PBEsol and RPBE it lowers the work of this parting, which isn't the easiest. They span 0.13 eV, or 9% of the largest."}}, "structure": {"about": "The lowest form at the boundary, relaxed in r²SCAN, in Å, from the guest outwards. The boundary is normal to z.", "cell": [[4.456, 6.867, 0.0], [-4.456, 6.867, 0.0], [0.0, 0.0, 28.196]], "atoms": "Sb 0.00 0.00 0.00; Mo 0.00 -2.67 0.42; Mo 0.00 2.01 1.96; Mo 0.00 2.51 -1.36; Mo -2.25 0.35 -1.88; Mo 2.26 0.35 -1.88; Mo -2.21 2.04 0.29; Mo 2.21 2.04 0.29; Mo 0.00 -1.82 -2.46; Mo -2.24 -2.14 -0.96; Mo 2.24 -2.14 -0.96; Mo 2.27 -0.18 2.44; Mo -2.27 -0.19 2.44; Mo 0.00 0.71 -3.41; Mo -2.22 -2.75 1.83; Mo 2.22 -2.74 1.83; Mo 0.00 -2.36 3.21; Mo 0.00 0.14 4.02; Mo 0.00 4.37 0.46; Mo 0.00 -4.42 -1.36; Mo -2.23 2.87 -2.88; Mo 2.23 2.87 -2.88; Mo -2.23 -1.46 -3.95; Mo 2.23 -1.46 -3.95; Mo -2.24 2.24 3.56; Mo 2.24 2.24 3.56; Mo 0.00 -4.93 1.84; Mo 0.00 3.24 -4.43; Mo -2.23 1.07 -4.94; Mo 2.23 1.07 -4.94; Mo 0.00 4.49 3.22; Mo -2.22 -2.01 4.66; Mo 2.22 -2.01 4.66; Mo 0.00 -1.09 -5.47; Mo 0.00 5.06 -2.44; Mo 0.00 -3.63 -4.42; Mo 0.00 2.65 5.10; Mo 2.23 0.49 5.59; Mo -2.23 0.49 5.59; Mo 0.00 -1.67 6.16; Mo 0.00 1.43 -6.45; Mo 0.00 -4.22 5.08; Mo 0.00 6.86 -0.27; Mo 0.00 -6.17 -3.41; Mo -2.23 -3.26 -5.96; Mo 2.23 -3.26 -5.96; Mo 0.00 0.84 7.12; Mo -2.22 -0.72 -7.01; Mo 2.23 -0.72 -7.01; Mo -2.23 3.01 6.63; Mo 2.23 3.01 6.63; Mo 0.00 -6.74 4.00; Mo 0.00 5.78 -5.46; Mo 0.00 -2.90 -7.49; Mo 0.00 5.19 6.16; Mo -2.23 -1.32 7.66; Mo 2.23 -1.32 7.66; Mo 0.00 -5.44 -6.46; Mo -2.23 1.79 -7.97; Mo 2.23 1.79 -7.97; Mo 0.00 3.97 -7.49; Mo 0.00 -0.36 -8.55; Mo 0.00 3.38 8.17; Mo 0.00 -3.49 8.16; Mo 2.23 1.20 8.66; Mo -2.23 1.20 8.66; Mo 0.00 -0.95 9.21; Mo 0.00 -6.03 7.12; Mo 2.23 -2.51 -9.03; Mo -2.23 -2.51 -9.03; Mo 0.00 2.14 -9.44; Mo 0.00 1.57 10.19; Mo 2.23 0.00 -10.13; Mo -2.23 0.00 -10.13; Mo -2.23 -3.13 9.69; Mo 2.23 -3.13 9.69; Mo 0.00 -4.73 -9.45; Mo 0.00 6.50 -8.54; Mo 0.00 -2.11 -10.56; Mo 0.00 5.92 9.21; Mo -2.23 -0.60 10.72; Mo 2.23 -0.60 10.72; Mo -2.23 2.51 -10.89; Mo 2.23 2.51 -10.89; Mo 0.00 -5.30 10.19; Mo 0.00 -2.76 11.24; Mo 0.00 4.76 -10.57; Mo 0.00 0.30 -11.73; Mo 0.00 4.10 11.24; Mo -2.23 1.90 11.67; Mo 2.23 1.90 11.67; Mo 0.00 -0.24 12.29; Mo -2.23 -1.83 -12.26; Mo 2.23 -1.83 -12.26; Mo 0.00 2.87 -12.27; Mo 0.00 -4.00 -12.27; Mo -2.23 -2.38 12.77; Mo 2.23 -2.38 12.77; Mo 0.00 2.25 13.17; Mo 0.00 -6.56 -11.73; Mo 0.00 -4.62 13.17; Mo 0.00 6.62 12.29; Mo 0.00 -1.96 -13.83; Mo -2.23 0.09 13.83; Mo 2.23 0.09 13.83; Mo -2.23 2.60 -13.65; Mo 2.23 2.60 -13.65; Mo 0.00 4.90 -13.83"}, "run_times": ["relaxations with the learned potential PET-MAD, which propose the guest's sites, 3 runs (108 to 128 atoms): 56 to 100 s each on 16 vCPUs (Intel Xeon).", "r²SCAN relaxation, 20 runs (108 to 129 atoms): 177 to 3,035 s each on 8 vCPUs (AMD EPYC, AMD EPYC 9755, Intel Xeon).", "r²SCAN single point, with a search for lower electronic states, in the DFT code, 12 runs (108 to 128 atoms): 340 to 3,466 s each on 16 vCPUs (AMD EPYC, AMD EPYC 9755, Intel Xeon).", "PBEsol stresses of the perfect crystal, for its lattice, in the DFT code (1 atoms): 5 s on 16 vCPUs (AMD EPYC).", "PBEsol single point, with a search for lower electronic states, in the DFT code, 2 runs (128 atoms): 144 to 283 s each on 16 vCPUs (AMD EPYC, Intel Xeon).", "RPBE stresses of the perfect crystal, for its lattice, in the DFT code (1 atoms): 4 s on 16 vCPUs (AMD EPYC).", "RPBE single point, with a search for lower electronic states, in the DFT code, 2 runs (128 atoms): 100 to 684 s each on 16 vCPUs (AMD EPYC, Intel Xeon).", "PBEsol single point, with a search for lower electronic states, in the DFT code, 5 runs (108 atoms): 409 to 1,449 s each on 8 vCPUs (AMD EPYC, Intel Xeon).", "RPBE single point, with a search for lower electronic states, in the DFT code, 5 runs (108 atoms): 374 to 738 s each on 8 vCPUs (AMD EPYC, Intel Xeon).", "r²SCAN single point, with a search for lower electronic states, in the DFT code (108 atoms): 53 s on one H200."]}